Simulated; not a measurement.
{"reaction": "CuCl + SiH2I2 → CuI + SiH2ClI", "what": "Exchange of ligands in the gas: Cl on Cu changes places with I on the Si of SiH2I2.", "about": "One reaction of two uncharged molecules in the gas. The first is a precursor for atomic layer or chemical vapour deposition, a fragment of one or the product of its earlier exchanges, and the other a co-reactant, etchant, by-product or radical that it may meet. Such reactions run where doses overlap, and are only analogues of those on a surface. The reaction was listed by rule, so the same pair may react faster in another way, and its molecules may never have been made. Each is taken as a monomer, though some, such as BH3 and many of Al's, dimerise. Formulas show which atoms are joined, and no multiple bonds.", "method": {"program": "PySCF 2.15.1, in Gaussian basis sets with density fitting. Elements beyond Kr have scalar-relativistic core potentials, and lighter ones no relativity.", "search": "The learned potential OrbMol-v2 searched each molecule's shapes, conformers and spins. It sought the path from random guesses with the bonds half made, and by drawing the free molecules together, and followed each saddle down on both sides. Isomers of one complex are taken to interconvert freely.", "structures": "The lowest few forms of each molecule and the lowest path's saddles were relaxed in ωB97X-D3(BJ), in def2-TZVP with def2-SVP on C and H. So were that path's intermediates, and the reactants' complex and the deepest one where the potential binds them by over 34 kJ/mol, in one whole spin. That functional also gave the harmonic vibrations (by finite differences), the dipoles, the Mayer bond orders and the Hirshfeld charges, whose free atoms are spherical, spin-restricted Hartree–Fock ones.", "energies": "Single points on those structures in def2-TZVPD, with no counterpoise correction. ωB97M-V is the main method, and each molecule has the spin that is lowest in it. Open shells are unrestricted, and so is a singlet saddle, pair's complex or molecule with a partly filled d shell, where ωB97X-D3(BJ) finds that lower. Those states were tested for stability only in that functional, from which the others start. The d⁰ molecules of Cr, Ru and Os were tested too, unless a doubt says otherwise, but are taken as open shells only where all four functionals prefer that by 8 kJ/mol or more, since exact exchange favours it. Other singlet molecules are restricted and untested. r²SCAN has no exact exchange, and usually puts barriers too low. Spin–orbit coupling is left out, but for the levels of free O, OH and halogen atoms, which are from separate first-order PBE0 runs in our DFT code.", "CCSD(T)": "On restricted Hartree–Fock orbitals with a frozen core, in def2-TZVPP, plus MP2's change on going to def2-QZVPP. It isn't extrapolated to a complete basis. Transition metals' outer s and p shells, and the d shells of Ga to Br and In to I, are correlated in these valence bases with no counterpoise correction, which overbinds their saddles and complexes (by up to 26 kJ/mol, or 39%, in a few tests in MP2).", "thermal_terms": "Ideal gases at 1 bar, of rigid rotors with unscaled harmonic vibrations, each in one conformer. The entropy of modes under about 100 cm⁻¹ is damped by Grimme's formula. All the methods share these terms.", "rates": "Transition-state theory from the free reactants over each saddle, with Eckart's tunnelling. That is in series with their meeting, as hard spheres 5 Å across, and with the products' parting, by detailed balance with such a meeting (or for a single product, with its falling apart at kT/h). They're forward rates, in the limit of high pressure, with any complex in a steady state. An error of 10 kJ/mol changes one eightfold at 300 °C. The shared entropies' error can be tenfold too, and isn't in the spread."}, "known_errors": ["Against measurements on small molecules, ωB97M-V missed three of our five marks. Its reaction enthalpies are off by 7 kJ/mol on average (8%) in 27 cases with no transition metal, which passed, and by 20 (24%) in 14 with one, which missed. Its 16 rates of abstraction are off threefold on average, which passed. Its 12 other rates are off twentyfold, and their changes between like cases by 106%, which missed. The worst are its only two of transition metals: Ti(NMe2)4 with NH3 is ten million times too slow, for no known reason, and Fe(CO)4 with H2, which changes spin, 20,000 times too fast. Its 20 activation energies are off by 7 kJ/mol (42%), which missed. In that order CCSD(T), which lacks that Ti case, is off by 6%, 16%, elevenfold, eightfold and 21%. Four more cases have no calculated rate. Nearly all the rates are of silanes and germanes, and none is of Mo, W, Ru, Rh or Ir, nor of an exchange between centres, a silylation, an addition to an oxo or a transfer of O.", "In 47 random cases with a rate, most of them small, a separate search from other random starts gave one over ten times higher in 1 (2%), by 300,000 times, and over ten times lower in 2.", "DFT refines only the potential's lowest saddle for a stage, unless that fails. "], "molecules": {"CuCl": {"spin": "singlet", "reacting_bonds": ["Cu–Cl 2.08 Å, order 0.94"], "charges_e": ["Cu +0.42"], "dipole_D": 5.57, "symmetry_number": 1}, "SiH2I2": {"spin": "singlet", "reacting_bonds": ["Si–I 2.41 Å, order 1.18"], "charges_e": ["Si +0.24"], "dipole_D": 0.84, "symmetry_number": 2}, "CuI": {"spin": "singlet", "reacting_bonds": ["Cu–I 2.37 Å, order 1.04"], "charges_e": ["Cu +0.36"], "dipole_D": 5.15, "symmetry_number": 1}, "SiH2ClI": {"spin": "singlet", "reacting_bonds": ["Si–Cl 2.04 Å, order 1.18"], "charges_e": ["Si +0.30"], "dipole_D": 1.06, "symmetry_number": 1}}, "reaction_enthalpy_at_298_K_kJ_mol": {"ωB97M-V": -56.5, "PW6B95-D3(BJ)": -57.2, "PBE0-D3(BJ)": -54.9, "r²SCAN-D4": -55.6, "CCSD(T)": -53.8, "range": "3.4 kJ/mol, 6% of their mean size", "signs": "agree"}, "of_which_zero_point_kJ_mol": 1.4, "reaction_entropy_at_298_K_J_mol_K": 5.8, "ωB97M-V_reaction_free_energy_at_1_bar_kJ_mol": {"100 °C": -58.9, "200 °C": -59.6, "300 °C": -60.4, "400 °C": -61.2}, "paths": [{"whole_spin": "singlet", "tries": 192, "path": "The lowest found. A lower one may exist.", "stages": [{"saddle_between": "the reactants' complex and the products' complex, by descents in DFT", "imaginary_mode_cm-1": "85i", "enthalpy_over_the_free_reactants_at_298_K_kJ_mol": {"ωB97M-V": -31.2, "PW6B95-D3(BJ)": -46.0, "PBE0-D3(BJ)": -49.3, "r²SCAN-D4": -90.3, "CCSD(T)": -55.0, "range": "59.1 kJ/mol, 109% of their mean size", "signs": "agree"}, "of_which_zero_point_kJ_mol": 1.9, "entropy_at_298_K_J_mol_K": -148.2, "parting": ["Cu–Cl 2.10 Å, order 0.84", "Si–I 3.50 Å, order 0.17"], "forming": ["Cu–I 2.35 Å, order 1.02", "Si–Cl 2.71 Å, order 0.30"], "other_bonds_between_the_two": ["Cu–Si 2.36 Å, order 0.51"], "charge_on_the_first_reactants_atoms_e": 0.11, "structure_Å": "Cu 0.00 0.00 0.00; Cl 0.53 0.42 1.99; I -0.53 -0.09 -2.29; Si 0.50 2.31 0.05; H -0.53 2.85 0.95; H 1.92 2.34 0.41; I 0.32 3.62 -1.96"}], "lowest_complexes_found": [{"what": "the products' complex", "enthalpy_over_the_free_reactants_at_298_K_kJ_mol": {"ωB97M-V": -141.3, "PW6B95-D3(BJ)": -145.5, "PBE0-D3(BJ)": -146.3, "r²SCAN-D4": -161.6, "range": "20.3 kJ/mol, 14% of their mean size", "signs": "agree"}, "entropy_at_298_K_J_mol_K": -132.9, "parting": ["Cu–Cl 3.48 Å, order 0.00", "Si–I 4.62 Å, order 0.00"], "forming": ["Cu–I 2.38 Å, order 1.04", "Si–Cl 2.02 Å, order 1.24"], "other_bonds_between_the_two": ["Cu–I 2.48 Å, order 0.59"], "charge_on_the_first_reactants_atoms_e": 0.13}, {"what": "the reactants' complex", "enthalpy_over_the_free_reactants_at_298_K_kJ_mol": {"ωB97M-V": -96.6, "PW6B95-D3(BJ)": -103.3, "PBE0-D3(BJ)": -106.3, "r²SCAN-D4": -124.4, "range": "27.8 kJ/mol, 26% of their mean size", "signs": "agree"}, "entropy_at_298_K_J_mol_K": -138.4, "parting": ["Cu–Cl 2.10 Å, order 0.94", "Si–I 2.48 Å, order 0.94"], "forming": ["Cu–I 2.46 Å, order 0.63", "Si–Cl 3.99 Å, order 0.03"], "charge_on_the_first_reactants_atoms_e": -0.18}]}], "rates": {"°C": [100, 200, 300, 400], "log10_rate_constant_cm3_per_molecule_and_s": {"ωB97M-V": [-10.1, -10.7, -11.2, -11.5], "PW6B95-D3(BJ)": [-9.6, -9.7, -10.0, -10.4], "PBE0-D3(BJ)": [-9.6, -9.6, -9.8, -10.2], "r²SCAN-D4": [-9.6, -9.5, -9.5, -9.5], "CCSD(T)": [-9.6, -9.6, -9.6, -9.9], "range": [0.5, 1.2, 1.7, 2.0]}, "ωB97M-V_log10_chance_per_collision": [-0.5, -1.2, -1.7, -2.1], "ωB97M-V_limited_at_300_°C_by": "a saddle", "ωB97M-V_tunnelling_factor_at_the_highest_saddle": [1.0, 1.0, 1.0, 1.0]}, "doubts": ["Some of these results are doubtful; see the notes after them."], "notes_on_the_results": {"doubts": ["Its highest saddle lies below the free reactants in electronic energy, where transition-state theory overstates the rate. No barrier was sought on the way into the complex before it."]}, "run_times": ["search over shapes, conformers and spins, with the learned potential OrbMol-v2, 4 runs (2 to 5 atoms): 8 to 13 s each on 4 vCPUs (AMD EPYC).", "ωB97X-D3(BJ) relaxations and vibrations, and single points in four functionals, in PySCF, 2 runs (2 atoms): 22 to 67 s each on 16 vCPUs (AMD EPYC).", "ωB97X-D3(BJ) relaxations and vibrations, and single points in four functionals, in PySCF, 2 runs (5 atoms): 95 to 118 s each on 4 vCPUs (AMD EPYC).", "search for a reaction's path, with the learned potential OrbMol-v2, 2 runs (7 atoms): 127 to 191 s each on 16 vCPUs (AMD EPYC).", "ωB97X-D3(BJ) saddle search and vibrations, and single points in four functionals, in PySCF (7 atoms): 946 s on 8 vCPUs (AMD EPYC).", "ωB97X-D3(BJ) relaxation of a complex, its vibrations, and single points in four functionals, in PySCF, 2 runs (7 atoms): 391 to 607 s each on 8 vCPUs (AMD EPYC).", "CCSD(T) in a triple-zeta basis, and MP2 in that and a quadruple-zeta one, in PySCF (7 atoms): 1,618 s on 16 vCPUs (AMD EPYC).", "CCSD(T) in a triple-zeta basis, and MP2 in that and a quadruple-zeta one, in PySCF, 3 runs (2 to 5 atoms): 59 to 82 s each on 4 vCPUs (AMD EPYC).", "CCSD(T) in a triple-zeta basis, and MP2 in that and a quadruple-zeta one, in PySCF (5 atoms): 122 s on 8 vCPUs (AMD EPYC)."]}